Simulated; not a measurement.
{"material": "Pbam PbZrO₃(001) on I-42d ZnSnAs₂(100)", "family": "junctions of semiconductors and insulators", "design": {"substrate": "ZnSnAs2", "film": "PbZrO3", "fit": 1}, "method": "One abrupt interface between two stoichiometric slabs in vacuum, at 0 K, with the film strained to the substrate. Indices are on the axes of each space group's standard setting. Each crystal was relaxed beforehand in r²SCAN+rVV10 in VASP. The learned potential PET-MAD ranked its faces and endings, and with D3 chose the arrangement, and but for magnetic metals and some other magnets set the film's thinning and inner displacements and each slab's far face, which DFT holds as they are. r²SCAN+rVV10 in our DFT code (PAW, 480 eV, dipole correction) relaxed up to 6 Å on each side of the interface, and the same atoms of each slab alone, for up to three pairs of endings. The values are those of the pair with the highest work of separation less the cost of its two cuts, which is the potential's less what the bare slabs gain in DFT. Band edges are those of the unstrained bulk crystals in HSE06, plus any spin–orbit shift from r²SCAN in VASP, lined up by the atoms' potentials in each slab's middle, and followed to the interface along any field there.", "check_against_measurements": {"summary": "The valence offsets were compared with published measurements on 103 pairs, whatever face was measured, and the conduction offsets on 40, many of them derived from measured gaps. They were 0.91 and 0.93 eV off (root mean square). Half of the valence offsets were within 0.38 eV, but 19 missed by over 1 eV, and the worst by 3.9 eV. Sorted afterwards, those with a face that is said to be made neutral by a partly filled plane, or with a warning of a field, did no better than predicting no change, and those with a gap of over 6 eV were about 1.2 eV off. The work and the dipole are unchecked. About a fifth of the library was added after this comparison: most of its magnets, ordered alloys and semimetals, every crystal of over 24 atoms, and those with Pr, Nd or a noble gas.", "properties": {"valence offset": {"bar": "missed, with a mean error in a change of 0.92 eV, against a bar of 0.35 and 1.76 for predicting no change", "least_change_taken_as_resolved": "0.95 eV"}, "conduction offset": {"bar": "missed, with a mean error in a change of 0.70 eV, against a bar of 0.35 and 1.42 for predicting no change", "least_change_taken_as_resolved": "0.95 eV"}}}, "warnings": ["Only those faces of PbZrO₃ that have small cells were tried, so it may have one of lower energy.", "Nothing tests how far the two crystals would react in time, or whether this interface could be grown. Other faces, endings or oxygen contents can give very different values."], "caution": "Some of these results are doubtful; see the notes after them.", "substrate": {"formula": "ZnSnAs2", "space_group": "I-42d", "lattice_lengths_A": [5.851, 5.851, 11.709], "face": "(100)", "cells_in_the_ending": 1, "outer_planes_before_relaxing": "ZnSn, As₄ at 1.5 Å, Zn₂Sn₂ at 2.9 Å (the cut goes through a plane of Zn₂Sn₂, and leaves it partly filled, with ZnSn)", "on_the_relaxed_bare_face": "each element's outermost atom lies at a depth of 0.0 Å for Sn, 1.5 Å for Zn and 1.6 Å for As", "hse06_gap_eV": 0.64, "r2scan_rvv10_gap_without_spin_orbit_coupling_eV": 0.35, "spin_orbit_coupling_included": true, "bare_ionisation_energy_eV": 4.39, "bare_electron_affinity_eV": 3.75}, "film": {"formula": "PbZrO3", "space_group": "Pbam", "lattice_lengths_A": [5.88, 11.804, 8.193], "face": "(001)", "cells_in_the_ending": 1, "outer_planes_before_relaxing": "O₄, Zr₄O₄ at 0.5 Å, Pb₄O₄ at 2.4 Å", "on_the_relaxed_bare_face": "each element's outermost atom lies at a depth of 0.0 Å for O, 0.5 Å for Zr and 2.3 Å for Pb", "note": "The lattice lengths are the unstrained crystal's, and the bare levels the strained film's.", "hse06_gap_eV": 3.53, "r2scan_rvv10_gap_without_spin_orbit_coupling_eV": 3.12, "spin_orbit_coupling_included": true, "bare_ionisation_energy_eV": 5.87, "bare_electron_affinity_eV": 2.34}, "fit": "1 cell of PbZrO₃(001) on 1 of ZnSnAs₂(100), with [100] along [010], in 68.5 Å² and 184 atoms; the film is strained by −0.5% and −0.8% in the plane and +0.7% along its normal", "values": {"valence_offset_eV": -1.87, "conduction_offset_eV": 1.02, "work_of_separation_J_per_m2": 1.06, "shortest_distance_across_A": 1.99, "interface_dipole_eV": -0.39, "alignment": "straddling (type I), with the lower conduction edge in ZnSnAs₂ and the higher valence edge in ZnSnAs₂"}, "standard_errors": {"valence_offset_eV": 0.01, "conduction_offset_eV": 0.01, "interface_dipole_eV": 0.05, "shortest_distance_across_A": 0.01}, "definitions": {"valence_offset_eV": "The film's valence edge less the substrate's.", "conduction_offset_eV": "The film's conduction edge less the substrate's.", "work_of_separation_J_per_m2": "The energy to part the interface into two relaxed slabs, with the film still strained.", "shortest_distance_across_A": "The shortest distance between an atom of the substrate and one of the film.", "interface_dipole_eV": "How far joining raises the film's levels against the substrate's, from where a common vacuum level puts them.", "standard_errors": "Rough allowances for tied endings, a field in a slab, charge in r²SCAN's bands or a semimetal's gap on the k-mesh. They aren't statistical, and leave out the method's own error."}, "search": ["the learned potential PET-MAD, with D3's dispersion, relaxed 48 placings of 6 pairs of endings, and has a work of separation of 1.12 J/m² for this one", "ZnSnAs₂ ends, before relaxing and in one cell of its face, in ZnSn, As₄ at 1.5 Å, Zn₂Sn₂ at 2.9 Å (the cut goes through a plane of Zn₂Sn₂, and leaves it partly filled, with ZnSn)", "PbZrO₃ ends, before relaxing and in one cell of its face, in O₄, Zr₄O₄ at 0.5 Å, Pb₄O₄ at 2.4 Å"], "other_endings": ["in the same DFT with PbZrO₃ ending in Zr₄O₄, O₄ at 0.5 Å, Pb₄O₄ at 2.3 Å, which ranks 0.01 J/m² behind: valence offset −1.90 eV, conduction offset +0.99 eV, dipole −0.50 eV and work of separation 1.06 J/m², with a bare ionisation energy of 5.80 eV for PbZrO₃ and O–Zn nearest across (its joined cell's furthest atom, of Sn, moved 1.00 Å)", "in the same DFT with PbZrO₃ ending in Pb₄O₄, Zr₄O₄ at 1.9 Å, O₄ at 2.3 Å, which ranks 0.43 J/m² behind: valence offset −2.18 eV, conduction offset +0.71 eV, dipole −1.24 eV and work of separation 0.64 J/m², with a bare ionisation energy of 5.33 eV for PbZrO₃ and O–Zn nearest across (its joined cell's furthest atom, of Sn, moved 0.77 Å)", "another pair of endings ties with the first, in this ranking or in the potential's alone, so its values could have come first"], "bonding": "shortest distance across 1.99 Å (O–Zn, the film's atom first); contacts within 1.17 times their covalent radii and 0.7 Å of both atoms' shortest: O–Zn 1.5 per nm² at 1.99 Å, O–Sn 1.5 per nm² at 2.03 Å, Zr–As 5.8 per nm² at 2.95–3.07 Å", "structure": {"cell_A": [[5.851, 0.0, 0.0], [0.0, 11.709, 0.0], [0.0, 0.0, 61.44]], "symbols": "Zn Sn As As As As Zn Zn Sn Sn As As As As Zn Zn Sn Sn As As As As Zn Zn Sn Sn As As As As Zn Zn Sn Sn As As As As Zn Zn Sn Sn As As As As Zn Zn Sn Sn As As As As Zn Zn Sn Sn As As As As Zn Sn Pb Pb Pb Pb O O O O O O O O Zr Zr Zr Zr O O O O Pb Pb Pb Pb O O O O O O O O Zr Zr Zr Zr O O O O Pb Pb Pb Pb O O O O O O O O Zr Zr Zr Zr O O O O Pb Pb Pb Pb O O O O O O O O Zr Zr Zr Zr O O O O Pb Pb Pb Pb O O O O O O O O Zr Zr Zr Zr O O O O Pb Pb Pb Pb O O O O O O O O Zr Zr Zr Zr O O O O", "substrate_atoms": 64, "positions_from_the_learned_potential_A": [[5.84, 0.04, 8.21], [5.37, 6.29, 6.55], [4.2, 10.08, 8.35], [1.63, 1.67, 8.33], [0.97, 6.69, 8.73], [4.99, 4.96, 8.75], [3.01, 5.8, 10.02], [0.17, 2.83, 9.93], [2.87, 0.05, 9.96], [5.76, 8.78, 10.04], [1.5, 4.37, 11.34], [4.19, 7.33, 11.53], [4.54, 1.49, 11.43], [1.46, 10.22, 11.6], [0.0, 0.0, 12.93], [2.93, 8.78, 12.93], [0.0, 5.85, 12.93], [2.93, 2.93, 12.93], [4.39, 10.25, 14.25], [1.32, 1.46, 14.39], [1.6, 7.32, 14.39], [4.39, 4.39, 14.53], [2.93, 5.85, 15.85], [0.0, 2.93, 15.85], [2.93, 0.0, 15.85], [0.0, 8.78, 15.85], [1.46, 4.39, 17.18], [4.25, 7.32, 17.32], [4.53, 1.46, 17.32], [1.46, 10.25, 17.45], [0.0, 0.0, 18.78], [2.93, 8.78, 18.78], [0.0, 5.85, 18.78], [2.93, 2.93, 18.78], [4.39, 10.25, 20.1], [1.32, 1.46, 20.24], [1.6, 7.32, 20.24], [4.39, 4.39, 20.38], [2.93, 5.85, 21.7], [0.0, 2.93, 21.7], [2.93, 0.0, 21.7], [0.0, 8.78, 21.7], [1.46, 4.39, 23.03], [4.25, 7.32, 23.17], [4.53, 1.46, 23.17], [1.46, 10.25, 23.3], [0.0, 0.0, 24.63], [2.93, 8.78, 24.63], [0.0, 5.85, 24.63], [2.93, 2.93, 24.63], [4.41, 10.2, 25.92], [1.33, 1.49, 26.09], [1.6, 7.34, 26.07], [4.35, 4.4, 26.24], [2.87, 5.9, 27.59], [0.04, 2.99, 27.58], [2.95, 11.66, 27.48], [5.79, 8.7, 27.58], [1.16, 4.72, 29.01], [4.44, 7.05, 29.06], [4.69, 1.25, 29.02], [1.27, 10.43, 29.06], [2.87, 8.74, 29.71], [2.91, 3.0, 29.46], [1.07, 7.06, 54.55], [5.0, 10.37, 54.89], [3.99, 4.68, 54.55], [2.08, 1.37, 54.89], [1.24, 11.04, 54.41], [4.58, 6.87, 54.57], [4.17, 0.7, 54.41], [1.66, 4.87, 54.58], [5.52, 9.13, 52.98], [2.6, 2.61, 52.98], [5.55, 3.15, 52.74], [2.62, 8.59, 52.74], [4.39, 1.46, 52.47], [1.36, 4.31, 52.6], [4.28, 7.43, 52.6], [1.47, 10.28, 52.47], [5.8, 0.08, 51.95], [0.38, 6.22, 52.47], [3.31, 5.52, 52.47], [2.87, 11.65, 51.95], [1.23, 7.27, 50.46], [4.57, 10.32, 50.47], [4.16, 4.48, 50.46], [1.65, 1.43, 50.47], [1.14, 9.8, 50.45], [4.64, 7.56, 50.53], [4.06, 1.94, 50.45], [1.72, 4.17, 50.53], [0.15, 6.01, 48.68], [5.64, 11.59, 48.68], [2.72, 0.15, 48.68], [3.08, 5.73, 48.68], [1.39, 4.4, 48.41], [4.4, 1.48, 48.41], [1.48, 10.26, 48.41], [4.32, 7.34, 48.41], [5.82, 2.94, 48.23], [2.89, 8.79, 48.23], [5.82, 8.8, 48.02], [2.9, 2.94, 48.02], [1.17, 7.37, 46.35], [4.63, 10.23, 46.35], [4.09, 4.37, 46.35], [1.7, 1.51, 46.35], [1.29, 10.62, 46.35], [4.5, 6.97, 46.35], [4.22, 1.12, 46.35], [1.58, 4.77, 46.35], [5.82, 8.8, 44.69], [2.9, 2.94, 44.69], [5.82, 2.94, 44.48], [2.89, 8.79, 44.47], [4.4, 1.48, 44.29], [1.39, 4.4, 44.3], [4.32, 7.34, 44.3], [1.48, 10.26, 44.29], [5.64, 11.59, 44.03], [0.15, 6.01, 44.03], [3.08, 5.73, 44.03], [2.71, 0.15, 44.03], [1.21, 7.29, 42.23], [4.59, 10.31, 42.23], [4.13, 4.46, 42.23], [1.66, 1.43, 42.23], [1.15, 9.91, 42.23], [4.65, 7.69, 42.23], [4.07, 1.83, 42.23], [1.72, 4.05, 42.23], [0.15, 6.01, 40.43], [5.64, 11.59, 40.43], [2.72, 0.15, 40.43], [3.08, 5.73, 40.43], [1.39, 4.4, 40.16], [4.4, 1.48, 40.16], [1.48, 10.26, 40.16], [4.32, 7.34, 40.16], [5.82, 2.94, 39.99], [2.89, 8.79, 39.98], [5.82, 8.8, 39.77], [2.9, 2.94, 39.77], [1.17, 7.37, 38.11], [4.63, 10.23, 38.1], [4.09, 4.37, 38.1], [1.7, 1.51, 38.1], [1.29, 10.62, 38.11], [4.5, 6.97, 38.11], [4.22, 1.12, 38.1], [1.58, 4.77, 38.11], [5.82, 8.8, 36.44], [2.9, 2.94, 36.44], [5.83, 2.94, 36.25], [2.9, 8.79, 36.29], [4.4, 1.47, 36.05], [1.39, 4.4, 36.05], [4.33, 7.34, 36.05], [1.48, 10.25, 36.06], [5.66, 11.6, 35.74], [0.14, 5.99, 35.74], [3.04, 5.76, 35.77], [2.73, 0.15, 35.8], [1.37, 7.25, 33.91], [4.51, 10.26, 33.89], [4.16, 4.53, 33.95], [1.62, 1.37, 33.97], [1.33, 9.92, 34.0], [4.44, 7.67, 33.98], [4.09, 1.86, 33.98], [1.7, 4.03, 33.97], [0.06, 5.93, 32.31], [5.76, 11.69, 32.32], [2.83, 0.07, 32.24], [2.96, 5.83, 32.27], [1.34, 4.4, 32.01], [4.43, 1.47, 32.05], [1.41, 10.24, 32.0], [4.4, 7.35, 31.96], [5.82, 2.94, 31.91], [2.86, 8.77, 31.72], [5.77, 8.86, 31.85], [2.91, 2.95, 31.49]], "relaxed_positions_A": [[5.84, 0.04, 8.21], [5.37, 6.29, 6.55], [4.2, 10.08, 8.35], [1.63, 1.67, 8.33], [0.97, 6.69, 8.73], [4.99, 4.96, 8.75], [3.01, 5.8, 10.02], [0.17, 2.83, 9.93], [2.87, 0.05, 9.96], [5.76, 8.78, 10.04], [1.5, 4.37, 11.34], [4.19, 7.33, 11.53], [4.54, 1.49, 11.43], [1.46, 10.22, 11.6], [0.0, 0.0, 12.93], [2.93, 8.78, 12.93], [0.0, 5.85, 12.93], [2.93, 2.93, 12.93], [4.39, 10.25, 14.25], [1.32, 1.46, 14.39], [1.6, 7.32, 14.39], [4.39, 4.39, 14.53], [2.93, 5.85, 15.85], [0.0, 2.93, 15.85], [2.93, 0.0, 15.85], [0.0, 8.78, 15.85], [1.46, 4.39, 17.18], [4.25, 7.32, 17.32], [4.53, 1.46, 17.32], [1.46, 10.25, 17.45], [0.0, 0.0, 18.78], [2.93, 8.78, 18.78], [0.0, 5.85, 18.78], [2.93, 2.93, 18.78], [4.39, 10.25, 20.1], [1.32, 1.46, 20.24], [1.6, 7.32, 20.24], [4.39, 4.39, 20.38], [2.93, 5.85, 21.7], [0.0, 2.93, 21.7], [2.93, 0.0, 21.7], [0.0, 8.78, 21.7], [1.46, 4.39, 23.03], [4.25, 7.32, 23.17], [4.53, 1.46, 23.17], [1.46, 10.25, 23.3], [0.0, 0.0, 24.63], [2.93, 8.78, 24.63], [0.0, 5.85, 24.63], [2.93, 2.93, 24.63], [4.42, 10.19, 25.92], [1.34, 1.48, 26.09], [1.59, 7.34, 26.07], [4.36, 4.4, 26.24], [2.86, 5.89, 27.57], [0.06, 2.99, 27.56], [2.96, 11.66, 27.48], [5.79, 8.7, 27.59], [1.15, 4.73, 29.03], [4.42, 7.06, 29.07], [4.68, 1.26, 29.03], [1.29, 10.42, 29.07], [2.87, 8.73, 29.75], [2.92, 3.03, 29.46], [1.07, 7.06, 54.58], [5.01, 10.37, 54.93], [4.0, 4.68, 54.59], [2.09, 1.38, 54.92], [1.25, 11.05, 54.44], [4.59, 6.87, 54.61], [4.17, 0.7, 54.44], [1.67, 4.88, 54.61], [5.52, 9.13, 53.01], [2.6, 2.61, 53.01], [5.56, 3.15, 52.78], [2.63, 8.59, 52.77], [4.4, 1.46, 52.5], [1.37, 4.31, 52.64], [4.29, 7.43, 52.63], [1.47, 10.29, 52.5], [5.81, 0.09, 51.99], [0.39, 6.22, 52.5], [3.32, 5.52, 52.5], [2.88, 11.65, 51.99], [1.24, 7.27, 50.5], [4.58, 10.32, 50.5], [4.16, 4.48, 50.5], [1.65, 1.43, 50.5], [1.15, 9.8, 50.48], [4.65, 7.57, 50.56], [4.07, 1.94, 50.48], [1.73, 4.18, 50.56], [0.16, 6.01, 48.71], [5.65, 11.59, 48.71], [2.73, 0.15, 48.71], [3.09, 5.73, 48.71], [1.4, 4.4, 48.44], [4.41, 1.49, 48.44], [1.49, 10.26, 48.44], [4.33, 7.34, 48.44], [5.83, 2.95, 48.27], [2.9, 8.79, 48.26], [5.83, 8.8, 48.05], [2.9, 2.94, 48.05], [1.18, 7.37, 46.39], [4.64, 10.24, 46.39], [4.1, 4.38, 46.39], [1.71, 1.51, 46.39], [1.3, 10.63, 46.39], [4.51, 6.97, 46.39], [4.23, 1.12, 46.39], [1.59, 4.78, 46.39], [5.83, 8.8, 44.72], [2.91, 2.94, 44.72], [5.83, 2.94, 44.51], [2.9, 8.79, 44.5], [4.41, 1.49, 44.33], [1.4, 4.4, 44.33], [4.33, 7.34, 44.33], [1.48, 10.26, 44.33], [5.65, 11.59, 44.06], [0.16, 6.01, 44.06], [3.09, 5.73, 44.06], [2.72, 0.16, 44.07], [1.22, 7.29, 42.26], [4.59, 10.31, 42.26], [4.14, 4.46, 42.26], [1.67, 1.43, 42.26], [1.15, 9.91, 42.26], [4.66, 7.69, 42.26], [4.08, 1.83, 42.26], [1.73, 4.06, 42.26], [0.16, 6.01, 40.46], [5.65, 11.59, 40.46], [2.73, 0.15, 40.46], [3.09, 5.73, 40.46], [1.4, 4.4, 40.2], [4.41, 1.49, 40.2], [1.49, 10.26, 40.2], [4.33, 7.34, 40.2], [5.83, 2.95, 40.02], [2.9, 8.79, 40.02], [5.83, 8.8, 39.81], [2.9, 2.94, 39.8], [1.18, 7.37, 38.14], [4.64, 10.24, 38.14], [4.1, 4.38, 38.14], [1.71, 1.51, 38.14], [1.3, 10.63, 38.14], [4.51, 6.97, 38.14], [4.23, 1.12, 38.14], [1.59, 4.78, 38.14], [5.83, 8.8, 36.47], [2.91, 2.94, 36.47], [5.84, 2.94, 36.27], [2.9, 8.8, 36.3], [4.41, 1.48, 36.09], [1.4, 4.4, 36.09], [4.33, 7.34, 36.09], [1.49, 10.26, 36.1], [5.66, 11.6, 35.77], [0.15, 5.99, 35.77], [3.06, 5.75, 35.8], [2.74, 0.15, 35.83], [1.35, 7.27, 33.96], [4.52, 10.28, 33.95], [4.18, 4.53, 33.98], [1.61, 1.38, 34.0], [1.3, 9.92, 34.03], [4.49, 7.69, 34.02], [4.08, 1.86, 34.02], [1.72, 4.02, 34.01], [0.07, 5.93, 32.35], [5.75, 11.69, 32.35], [2.81, 0.08, 32.26], [2.98, 5.83, 32.3], [1.36, 4.41, 32.05], [4.43, 1.47, 32.08], [1.41, 10.25, 32.04], [4.42, 7.36, 32.01], [5.84, 2.94, 31.96], [2.87, 8.78, 31.74], [5.79, 8.84, 31.83], [2.93, 2.98, 31.49]], "largest_force_eV_per_A": 0.057}, "notes_on_the_results": {"known_limit": "Our DFT code often warns that a k-mesh, which is shifted off Γ, lacks the crystal's symmetry. For 107 bulk crystals with that warning, the HSE06 gaps were within 0.1 eV of VASP's. Its effect on the slabs is untested. ", "warnings": ["ZnSnAs₂'s bare levels, and so the dipole, are those of its partly filled plane, and may be far from a real surface's. So may the line-up, where the crystals hardly bond."]}, "run_times": ["structure search with the learned potential PET-MAD and D3 (184 atoms): 629 s on 16 vCPUs (AMD EPYC).", "r²SCAN+rVV10 potentials and edges of a bulk crystal in our DFT code, 2 runs (8 to 40 atoms): 6 to 16 s each on 16 vCPUs (AMD EPYC, Intel Xeon).", "HSE06 band edges of a bulk crystal in our DFT code (8 atoms): 9 s on 16 vCPUs (AMD EPYC).", "HSE06 band edges of a bulk crystal in our DFT code (40 atoms): 50 s on 60 vCPUs (AMD EPYC).", "r²SCAN+rVV10 relaxation of a slab in our DFT code, 7 runs (64 to 184 atoms): 183 to 1,822 s each on 16 vCPUs (Intel Xeon).", "r²SCAN+rVV10 single point of a slab in our DFT code, 7 runs (64 to 184 atoms): 77 to 402 s each on 16 vCPUs (AMD EPYC, Intel Xeon)."]}